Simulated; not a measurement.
{"material": "F-43m BP(111)B on R-3m KLaO₂(0001)", "family": "junctions of semiconductors and insulators", "design": {"substrate": "KLaO2", "film": "BP", "fit": 1}, "method": "One abrupt interface between two stoichiometric slabs in vacuum, at 0 K, with the film strained to the substrate. Indices are on the axes of each space group's standard setting. Each crystal was relaxed beforehand in r²SCAN+rVV10 in VASP. The learned potential PET-MAD ranked its faces and endings, and with D3 chose the arrangement, and but for magnetic metals and some other magnets set the film's thinning and inner displacements and each slab's far face, which DFT holds as they are. r²SCAN+rVV10 in our DFT code (PAW, 480 eV, dipole correction) relaxed up to 6 Å on each side of the interface, and the same atoms of each slab alone, for up to three pairs of endings. The values are those of the pair whose joined cell has the lowest energy in that DFT, once their unlike far faces are allowed for. The joined cells have the same atoms, and what one far face costs more than another is taken from single points of the same method, on slabs as wide as one repeat of the ending, which have those far faces, as the potential relaxed them, under the same top. Band edges are those of the unstrained bulk crystals in HSE06, plus any spin–orbit shift, lined up by the atoms' potentials in each slab's middle, and followed to the interface along any field there. The spin–orbit shifts of KLaO₂ are from r²SCAN in VASP.", "check_against_measurements": {"summary": "The valence offsets were compared with published measurements on 103 pairs, whatever face was measured, and the conduction offsets on 40, many of them derived from measured gaps. They were 0.91 and 0.93 eV off (root mean square). Half of the valence offsets were within 0.38 eV, but 19 missed by over 1 eV, and the worst by 3.9 eV. Sorted afterwards, those with a face that is said to be made neutral by a partly filled plane, or with a warning of a field, did no better than predicting no change, and those with a gap of over 6 eV were about 1.2 eV off. The work and the dipole are unchecked. About a fifth of the library was added after this comparison: most of its magnets, ordered alloys and semimetals, every crystal of over 24 atoms, and those with Pr, Nd or a noble gas.", "properties": {"valence offset": {"bar": "missed, with a mean error in a change of 0.92 eV, against a bar of 0.35 and 1.76 for predicting no change", "least_change_taken_as_resolved": "0.95 eV"}, "conduction offset": {"bar": "missed, with a mean error in a change of 0.70 eV, against a bar of 0.35 and 1.42 for predicting no change", "least_change_taken_as_resolved": "0.95 eV"}}}, "known_limit": "Our DFT code often warns that a k-mesh, which is shifted off Γ, lacks the crystal's symmetry. For 107 bulk crystals with that warning, the HSE06 gaps were within 0.1 eV of VASP's. Its effect on the slabs is untested.", "warnings": ["Nothing tests how far the two crystals would react in time, or whether this interface could be grown. Other faces, endings or oxygen contents can give very different values."], "caution": "Some of these results are doubtful; see the notes after them.", "substrate": {"formula": "KLaO2", "space_group": "R-3m", "lattice_lengths_A": [3.703, 3.703, 18.497], "face": "(0001)", "cells_in_the_ending": 2, "outer_planes_before_relaxing": "K, O₂ at 1.9 Å", "on_the_relaxed_bare_face": "each element's outermost atom lies at a depth of 0.0 Å for K, 1.5 Å for O and 2.7 Å for La", "hse06_gap_eV": 5.13, "r2scan_rvv10_gap_without_spin_orbit_coupling_eV": 4.18, "spin_orbit_coupling_included": true, "bare_ionisation_energy_eV": 2.53, "bare_electron_affinity_eV": -2.6}, "film": {"formula": "BP", "space_group": "F-43m", "lattice_lengths_A": [4.527, 4.527, 4.527], "face": "(111)B", "cells_in_the_ending": 4, "outer_planes_before_relaxing": "B, P₄ at 2.0 Å, B₄ at 2.6 Å", "on_the_relaxed_bare_face": "each element's outermost atom lies at a depth of 0.0 Å for B and 0.5 Å for P", "note": "The lattice lengths are the unstrained crystal's, and the bare levels the strained film's.", "hse06_gap_eV": 1.95, "r2scan_rvv10_gap_without_spin_orbit_coupling_eV": 1.38, "spin_orbit_coupling_included": false, "bare_ionisation_energy_eV": 5.74, "bare_electron_affinity_eV": 3.8}, "fit": "8 cells of BP(111)B on 6 of KLaO₂(0001), with [10-1] along [1-100], in 71.3 Å² and 216 atoms; the film is strained by +0.2% and +0.2% in the plane and +0.1% along its normal", "values": {"valence_offset_eV": -0.88, "conduction_offset_eV": -4.07, "work_of_separation_J_per_m2": 0.31, "shortest_distance_across_A": 3.27, "interface_dipole_eV": 2.34, "alignment": "staggered (type II), with the lower conduction edge in BP and the higher valence edge in KLaO₂"}, "standard_errors": {}, "definitions": {"valence_offset_eV": "The film's valence edge less the substrate's.", "conduction_offset_eV": "The film's conduction edge less the substrate's.", "work_of_separation_J_per_m2": "The energy to part the interface into two relaxed slabs, with the film still strained.", "shortest_distance_across_A": "The shortest distance between an atom of the substrate and one of the film.", "interface_dipole_eV": "How far joining raises the film's levels against the substrate's, from where a common vacuum level puts them."}, "search": ["the learned potential PET-MAD, with D3's dispersion, relaxed 32 placings of 2 pairs of endings, and has a work of separation of 0.73 J/m² for this one", "KLaO₂(0001) is made neutral by a partly filled outer plane, and ends, before relaxing and in 2 cells of its face, in K, O₂ at 1.9 Å", "BP(111)B is made neutral by a partly filled outer plane, and ends, before relaxing and in 4 cells of its face, in B, P₄ at 2.0 Å, B₄ at 2.6 Å"], "other_endings": ["in the same DFT with BP ending in P₃, B₄ at 0.7 Å, P₄ at 2.6 Å, which ranks 0.11 J/m² behind: valence offset −0.05 eV, conduction offset −3.24 eV, dipole +3.88 eV and work of separation 0.48 J/m², with a bare ionisation energy of 6.46 eV for BP and P–K nearest across (its joined cell's furthest atom, of B, moved 0.49 Å; less sure, for a field in a slab, next to no gap in the joined cell and states deep in a bare slab's gap)"], "bonding": "shortest distance across 3.27 Å (P–K, the film's atom first); contacts within 1.17 times their covalent radii and 0.7 Å of both atoms' shortest: P–K 4.2 per nm² at 3.27–3.42 Å", "structure": {"cell_A": [[-5.555, -3.207, 0.0], [5.555, -9.621, 0.0], [0.0, 0.0, 56.0]], "symbols": "K O O La La O O K K O O La La O O K K O O La La O O K K O O La La O O K K O O La La O O K K O O La La O O K K O O La La O O K K O O La La O O K K O O La La O O K B B B P P P P B B B B P P P P B B B B P P P P B B B B P P P P B B B B P P P P B B B B P P P P B B B B P P P P B B B B P P P P B B B B P P P P B B B B P P P P B B B B P P P P B B B B P P P P B B B B P P P P B B B B P P P P B B B B P P P P B B B B P P P P B B B B P P P P B B B B P P P P B", "substrate_atoms": 72, "positions_from_the_learned_potential_A": [[-0.17, -6.51, 6.79], [-1.79, -7.45, 8.54], [-0.11, -4.34, 8.35], [1.86, -5.34, 9.49], [-1.87, -5.35, 9.73], [0.04, -6.39, 10.86], [1.79, -3.24, 10.78], [-0.0, -4.28, 12.69], [-1.85, -7.48, 12.69], [-1.85, -5.35, 14.57], [1.85, -5.35, 14.57], [-3.7, -6.41, 15.77], [-0.0, -6.41, 15.77], [0.0, -4.28, 16.97], [-1.85, -7.48, 16.97], [1.85, -5.35, 18.86], [-1.85, -5.35, 18.86], [-0.04, -6.43, 20.6], [-3.64, -6.38, 20.69], [-1.87, -7.48, 22.01], [0.01, -4.27, 21.79], [1.79, -5.38, 22.92], [-1.74, -5.28, 23.08], [0.11, -6.34, 24.84], [-2.02, -3.3, 6.79], [-3.65, -4.24, 8.54], [3.59, -10.75, 8.35], [0.0, -2.13, 9.49], [1.84, -11.76, 9.73], [-1.81, -3.18, 10.86], [-0.06, -0.04, 10.78], [-1.85, -1.07, 12.69], [-3.7, -4.28, 12.69], [-3.7, -2.14, 14.57], [-0.0, -2.14, 14.57], [-5.55, -3.21, 15.77], [-1.85, -3.21, 15.77], [-1.85, -1.07, 16.97], [-3.7, -4.28, 16.97], [-0.0, -2.14, 18.86], [-3.7, -2.14, 18.86], [-1.89, -3.22, 20.61], [0.06, -12.79, 20.68], [-3.7, -4.27, 22.04], [3.71, -10.68, 21.79], [-0.06, -2.17, 22.9], [1.95, -11.69, 23.08], [-1.51, -3.05, 24.88], [1.69, -9.72, 6.79], [0.06, -10.66, 8.54], [1.74, -7.55, 8.35], [3.71, -8.55, 9.49], [-0.02, -8.56, 9.73], [1.89, -9.6, 10.86], [3.64, -6.45, 10.78], [1.85, -7.48, 12.69], [-0.0, -10.69, 12.69], [-0.0, -8.55, 14.57], [3.7, -8.55, 14.57], [-1.85, -9.62, 15.77], [1.85, -9.62, 15.77], [1.85, -7.48, 16.97], [0.0, -10.69, 16.97], [3.7, -8.55, 18.86], [-0.0, -8.55, 18.86], [1.81, -9.64, 20.6], [-1.8, -9.59, 20.68], [-0.02, -10.7, 22.0], [1.86, -7.47, 21.8], [3.63, -8.58, 22.91], [0.08, -8.49, 23.06], [1.89, -9.57, 24.79], [3.0, -6.34, 49.21], [3.0, -9.46, 49.21], [0.31, -7.9, 49.21], [1.14, -9.57, 49.03], [1.14, -6.23, 49.04], [4.03, -7.9, 49.03], [-1.6, -7.9, 48.98], [1.18, -6.29, 46.99], [1.18, -9.51, 46.99], [-1.6, -7.9, 46.94], [3.97, -7.9, 46.99], [-0.67, -9.51, 46.33], [-0.67, -6.29, 46.33], [2.11, -7.9, 46.35], [2.1, -4.7, 46.33], [-0.67, -6.3, 44.38], [-0.67, -9.51, 44.38], [2.1, -4.7, 44.38], [2.1, -7.91, 44.38], [3.03, -6.3, 43.72], [3.03, -9.51, 43.72], [0.25, -7.91, 43.72], [0.25, -11.11, 43.72], [3.03, -9.51, 41.76], [3.03, -6.3, 41.76], [0.25, -11.11, 41.76], [0.25, -7.91, 41.76], [1.18, -6.3, 41.11], [1.18, -9.51, 41.11], [-1.6, -7.91, 41.11], [3.96, -7.91, 41.11], [1.18, -9.51, 39.15], [1.18, -6.3, 39.15], [3.96, -7.91, 39.15], [-1.6, -7.91, 39.15], [-0.67, -6.3, 38.49], [-0.67, -9.51, 38.49], [2.1, -4.7, 38.49], [2.1, -7.91, 38.49], [-0.67, -9.51, 36.53], [-0.67, -6.3, 36.53], [2.1, -7.91, 36.53], [2.1, -4.7, 36.53], [3.03, -9.51, 35.88], [3.03, -6.3, 35.88], [0.25, -11.11, 35.88], [0.25, -7.91, 35.88], [3.03, -6.3, 33.92], [3.03, -9.51, 33.92], [0.25, -7.91, 33.92], [0.25, -11.11, 33.92], [1.18, -9.51, 33.26], [1.18, -6.3, 33.26], [3.96, -7.91, 33.26], [-1.6, -7.91, 33.26], [1.18, -6.3, 31.27], [1.2, -9.51, 31.31], [-1.61, -7.88, 31.31], [3.94, -7.92, 31.31], [-0.68, -9.5, 30.79], [-0.67, -6.3, 30.61], [2.11, -7.91, 30.61], [2.1, -4.7, 30.61], [-0.69, -6.26, 28.6], [-0.67, -9.5, 28.95], [2.08, -4.67, 28.6], [2.16, -7.98, 28.59], [3.09, -6.3, 28.02], [3.06, -9.55, 27.86], [0.22, -7.95, 28.04], [0.21, -11.04, 28.04], [-0.68, -9.51, 27.21], [-2.55, -3.14, 49.21], [-2.55, -6.25, 49.21], [0.31, -1.49, 49.21], [1.14, -3.16, 49.03], [-4.41, -3.02, 49.04], [-1.53, -4.69, 49.03], [-1.6, -1.49, 48.98], [-4.38, -3.08, 46.99], [1.18, -3.1, 46.99], [-1.6, -1.49, 46.94], [-1.59, -4.7, 46.99], [-0.67, -3.1, 46.33], [4.89, -9.5, 46.33], [-3.45, -4.7, 46.35], [2.1, -11.11, 46.33], [4.88, -9.51, 44.38], [-0.67, -3.09, 44.38], [2.1, -11.11, 44.38], [-3.45, -4.7, 44.38], [-2.53, -3.09, 43.72], [-2.53, -6.3, 43.72], [0.25, -1.49, 43.72], [0.25, -4.7, 43.72], [-2.53, -6.3, 41.76], [-2.53, -3.09, 41.76], [0.25, -4.7, 41.76], [0.25, -1.49, 41.76], [-4.38, -3.09, 41.11], [1.18, -3.09, 41.11], [-1.6, -1.49, 41.11], [-1.6, -4.7, 41.11], [1.18, -3.09, 39.15], [-4.38, -3.09, 39.15], [-1.6, -4.7, 39.15], [-1.6, -1.49, 39.15], [4.88, -9.51, 38.49], [-0.67, -3.09, 38.49], [2.1, -11.11, 38.49], [-3.45, -4.7, 38.49], [-0.67, -3.09, 36.53], [4.88, -9.51, 36.53], [-3.45, -4.7, 36.53], [2.1, -11.11, 36.53], [-2.53, -6.3, 35.88], [-2.53, -3.09, 35.88], [0.25, -4.7, 35.88], [0.25, -1.49, 35.88], [-2.53, -3.09, 33.92], [-2.53, -6.3, 33.92], [0.25, -1.49, 33.92], [0.25, -4.7, 33.92], [1.18, -3.09, 33.26], [-4.38, -3.09, 33.26], [-1.6, -4.7, 33.26], [-1.6, -1.49, 33.26], [-4.39, -3.07, 31.32], [1.16, -3.12, 31.31], [-1.6, -1.5, 31.27], [-1.58, -4.7, 31.31], [-0.67, -3.1, 30.61], [4.88, -9.51, 30.62], [-3.46, -4.7, 30.8], [2.1, -11.11, 30.62], [4.86, -9.48, 28.61], [-0.63, -3.17, 28.6], [2.08, -11.07, 28.62], [-3.45, -4.7, 28.96], [-2.57, -3.14, 28.06], [-2.56, -6.23, 28.03], [0.31, -1.49, 28.03], [0.27, -4.73, 27.83], [-3.46, -4.69, 27.23]], "relaxed_positions_A": [[-0.17, -6.51, 6.79], [-1.79, -7.45, 8.54], [-0.11, -4.34, 8.35], [1.86, -5.34, 9.49], [-1.87, -5.35, 9.73], [0.04, -6.39, 10.86], [1.79, -3.24, 10.78], [0.0, -4.28, 12.69], [-1.85, -7.48, 12.69], [-1.85, -5.35, 14.57], [1.85, -5.35, 14.57], [-3.7, -6.41, 15.77], [0.0, -6.41, 15.77], [0.0, -4.28, 16.97], [-1.85, -7.48, 16.97], [1.85, -5.35, 18.86], [-1.85, -5.35, 18.86], [-0.05, -6.44, 20.67], [-3.63, -6.38, 20.77], [-1.86, -7.49, 22.07], [0.02, -4.27, 21.79], [1.78, -5.39, 22.98], [-1.71, -5.26, 23.18], [0.16, -6.31, 24.79], [-2.02, -3.3, 6.79], [-3.65, -4.24, 8.54], [3.59, -10.75, 8.35], [0.0, -2.13, 9.49], [1.84, -11.76, 9.73], [-1.81, -3.18, 10.86], [-0.06, -0.04, 10.78], [-1.85, -1.07, 12.69], [-3.7, -4.28, 12.69], [-3.7, -2.14, 14.57], [0.0, -2.14, 14.57], [-5.55, -3.21, 15.77], [-1.85, -3.21, 15.77], [-1.85, -1.07, 16.97], [-3.7, -4.28, 16.97], [0.0, -2.14, 18.86], [-3.7, -2.14, 18.86], [-1.89, -3.23, 20.66], [0.07, -12.78, 20.77], [-3.7, -4.28, 22.08], [3.72, -10.68, 21.8], [-0.06, -2.18, 22.96], [1.99, -11.69, 23.17], [-1.58, -3.09, 24.79], [1.69, -9.72, 6.79], [0.06, -10.66, 8.54], [1.74, -7.55, 8.35], [3.71, -8.55, 9.49], [-0.02, -8.56, 9.73], [1.89, -9.6, 10.86], [3.64, -6.45, 10.78], [1.85, -7.48, 12.69], [0.0, -10.69, 12.69], [0.0, -8.55, 14.57], [3.7, -8.55, 14.57], [-1.85, -9.62, 15.77], [1.85, -9.62, 15.77], [1.85, -7.48, 16.97], [0.0, -10.69, 16.97], [3.7, -8.55, 18.86], [0.0, -8.55, 18.86], [1.8, -9.65, 20.67], [-1.78, -9.58, 20.77], [-0.01, -10.7, 22.06], [1.86, -7.48, 21.8], [3.63, -8.6, 22.96], [0.12, -8.48, 23.17], [2.0, -9.53, 24.75], [2.99, -6.35, 49.23], [2.99, -9.46, 49.23], [0.3, -7.9, 49.23], [1.13, -9.57, 49.05], [1.13, -6.23, 49.05], [4.02, -7.9, 49.05], [-1.61, -7.9, 49.0], [1.17, -6.3, 47.01], [1.17, -9.52, 47.01], [-1.6, -7.91, 46.96], [3.96, -7.91, 47.01], [-0.68, -9.52, 46.35], [-0.68, -6.3, 46.35], [2.1, -7.91, 46.37], [2.09, -4.7, 46.35], [-0.68, -6.31, 44.4], [-0.68, -9.51, 44.4], [2.1, -4.7, 44.4], [2.1, -7.91, 44.4], [3.02, -6.31, 43.74], [3.02, -9.51, 43.74], [0.24, -7.91, 43.74], [0.24, -11.12, 43.74], [3.02, -9.51, 41.78], [3.02, -6.31, 41.78], [0.24, -11.12, 41.78], [0.24, -7.91, 41.78], [1.17, -6.31, 41.13], [1.17, -9.51, 41.13], [-1.61, -7.91, 41.13], [3.95, -7.91, 41.13], [1.17, -9.51, 39.17], [1.17, -6.31, 39.17], [3.95, -7.91, 39.17], [-1.61, -7.91, 39.17], [-0.68, -6.31, 38.51], [-0.68, -9.51, 38.51], [2.1, -4.7, 38.51], [2.1, -7.91, 38.51], [-0.68, -9.51, 36.55], [-0.68, -6.31, 36.55], [2.1, -7.91, 36.55], [2.1, -4.7, 36.55], [3.02, -9.51, 35.9], [3.02, -6.31, 35.9], [0.24, -11.12, 35.9], [0.24, -7.91, 35.9], [3.02, -6.31, 33.94], [3.02, -9.51, 33.94], [0.24, -7.91, 33.94], [0.24, -11.12, 33.94], [1.17, -9.51, 33.28], [1.17, -6.31, 33.28], [3.95, -7.91, 33.28], [-1.61, -7.91, 33.28], [1.17, -6.31, 31.29], [1.19, -9.51, 31.33], [-1.62, -7.89, 31.33], [3.94, -7.93, 31.32], [-0.68, -9.51, 30.8], [-0.69, -6.31, 30.62], [2.1, -7.91, 30.62], [2.1, -4.7, 30.62], [-0.7, -6.26, 28.62], [-0.69, -9.5, 28.96], [2.07, -4.67, 28.61], [2.14, -7.98, 28.61], [3.08, -6.3, 28.02], [3.05, -9.56, 27.85], [0.21, -7.95, 28.04], [0.2, -11.04, 28.05], [-0.69, -9.51, 27.22], [-2.56, -3.14, 49.23], [-2.56, -6.25, 49.23], [0.3, -1.49, 49.23], [1.13, -3.16, 49.05], [-4.42, -3.03, 49.05], [-1.54, -4.7, 49.05], [-1.61, -1.49, 49.0], [-4.39, -3.09, 47.01], [1.17, -3.1, 47.01], [-1.6, -1.49, 46.96], [-1.6, -4.7, 47.01], [-0.68, -3.1, 46.35], [4.88, -9.5, 46.35], [-3.46, -4.7, 46.37], [2.09, -11.11, 46.35], [4.87, -9.51, 44.4], [-0.68, -3.1, 44.4], [2.1, -11.12, 44.4], [-3.46, -4.7, 44.4], [-2.53, -3.1, 43.74], [-2.53, -6.31, 43.74], [0.24, -1.49, 43.74], [0.24, -4.7, 43.74], [-2.53, -6.31, 41.78], [-2.53, -3.1, 41.78], [0.24, -4.7, 41.78], [0.24, -1.49, 41.78], [-4.39, -3.1, 41.13], [1.17, -3.1, 41.13], [-1.61, -1.49, 41.13], [-1.61, -4.7, 41.13], [1.17, -3.1, 39.17], [-4.39, -3.1, 39.17], [-1.61, -4.7, 39.17], [-1.61, -1.49, 39.17], [4.87, -9.51, 38.51], [-0.68, -3.1, 38.51], [2.1, -11.12, 38.51], [-3.46, -4.7, 38.51], [-0.68, -3.1, 36.55], [4.87, -9.51, 36.55], [-3.46, -4.7, 36.55], [2.1, -11.12, 36.55], [-2.53, -6.31, 35.9], [-2.53, -3.1, 35.9], [0.24, -4.7, 35.9], [0.24, -1.49, 35.9], [-2.53, -3.1, 33.94], [-2.53, -6.31, 33.94], [0.24, -1.49, 33.94], [0.24, -4.7, 33.94], [1.17, -3.1, 33.28], [-4.39, -3.1, 33.28], [-1.61, -4.7, 33.28], [-1.61, -1.49, 33.28], [-4.4, -3.08, 31.34], [1.16, -3.12, 31.33], [-1.61, -1.5, 31.29], [-1.59, -4.7, 31.32], [-0.68, -3.1, 30.62], [4.88, -9.51, 30.63], [-3.46, -4.7, 30.81], [2.09, -11.12, 30.63], [4.86, -9.48, 28.62], [-0.64, -3.17, 28.6], [2.08, -11.08, 28.63], [-3.47, -4.7, 28.96], [-2.58, -3.14, 28.05], [-2.58, -6.23, 28.05], [0.3, -1.48, 28.02], [0.26, -4.73, 27.82], [-3.47, -4.7, 27.23]], "largest_force_eV_per_A": 0.015}, "notes_on_the_results": {"warnings": ["Alone, the slab of KLaO₂ has states deep in its gap, as a face that isn't fully reconstructed does. Its bare levels, the dipole and the work may therefore be far from a real surface's, and so may the line-up where the crystals hardly bond.", "Alone, the slab of BP has states deep in its gap, as a face that isn't fully reconstructed does. Its bare levels, the dipole and the work may therefore be far from a real surface's, and so may the line-up where the crystals hardly bond.", "The joined cell has next to no gap in r²SCAN, so the offsets depend on how the states there are filled.", "The joined cell has rearranged, moving an atom of B in BP by 2.2 Å, and another search could end elsewhere.", "Alone, the slab of BP has rearranged, moving an atom of B by 2.2 Å, much as in the joined cell. Its bare levels are that slab's, and the work is measured against it.", "The comparison with measurements ranked the pairs of endings by their works of separation less the learned potential's costs of cutting their faces, and wasn't repeated with this ranking."]}, "run_times": ["structure search with the learned potential PET-MAD and D3 (216 atoms): 646 s on 16 vCPUs (AMD EPYC).", "r²SCAN+rVV10 potentials and edges of a bulk crystal in our DFT code, 2 runs (2 to 4 atoms): 4 to 6 s each on 16 vCPUs (AMD EPYC, Intel Xeon).", "HSE06 band edges of a bulk crystal in our DFT code, 2 runs (2 to 4 atoms): 6 to 7 s each on 16 vCPUs (AMD EPYC, Intel Xeon).", "r²SCAN+rVV10 relaxation of a slab in our DFT code, 5 runs (72 to 216 atoms): 94 to 2,660 s each on 16 vCPUs (AMD EPYC, Intel Xeon).", "r²SCAN+rVV10 single point of a slab in our DFT code, 5 runs (72 to 216 atoms): 28 to 409 s each on 16 vCPUs (AMD EPYC, Intel Xeon).", "r²SCAN+rVV10 single points of two or three slabs that differ in their far faces, for the ranking, in our DFT code (72 to 80 atoms): 210 s on 16 vCPUs (Intel Xeon).", "HSE06 band edges of KLaO₂, at listed points and over the zone, in our DFT code (4 atoms): 11 s on 16 vCPUs (AMD EPYC).", "HSE06 band edges of BP, at listed points and over the zone, in our DFT code (2 atoms): 7 s on 16 vCPUs (AMD EPYC)."]}